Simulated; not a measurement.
{"formula": "V3Ru5", "space_group": "Pbam", "property": "plasma frequency and Fermi velocity", "method": {"name": "r²SCAN", "program": "The DFT code and BoltzTraP2 26.3.1", "known_error": "In our tests on 28 metals, its plasma frequencies missed the measured ones by 13% in the median and were mostly too high, most of all in the magnets Fe and FeSn, at 1.7 and 2.6 times the measured."}, "notes": ["BoltzTraP2 interpolated the bands from 2891 irreducible k-points. The sums over the Fermi surface are at 300 K, without spin–orbit coupling. The plasma frequency is Drude's, unscreened. All electrons are taken to have one mean free path λ, which isn't calculated. Correlations that make electrons heavier are left out."], "values": {"plasma_frequency_eV": 3.44, "rms_fermi_velocity_1e5_m_per_s": 4.17, "resistivity_times_mean_free_path_1e-16_ohm_m2": 18.7, "lowest_plasma_frequency_eV": 3.06, "highest_plasma_frequency_eV": 3.65, "resistivity_times_mean_free_path_along_best_axis_1e-16_ohm_m2": 15.7, "resistivity_times_mean_free_path_along_worst_axis_1e-16_ohm_m2": 25.4}, "structure": {"cell": {"a": 5.202, "b": 10.064, "c": 4.111}, "sites": [["V", "2a", 0, 0, 0], ["V", "4h", 0.1477, 0.359, 0.5], ["Ru", "2c", 0, 0.5, 0], ["Ru", "4g", 0.1346, 0.7699, 0], ["Ru", "4h", 0.1746, 0.109, 0.5]], "relaxed_in": "r²SCAN", "starting_structure": "a guess, made by putting other elements into another crystal's structure, and relaxing or resizing it with learned potentials"}, "ground_state": {"method": "r²SCAN", "program": "dft", "energy_above_hull_meV_per_atom": 0, "magnetic_order": "none"}, "notes_on_the_results": {"notes": ["The plasma frequency is 3.65 eV along c, 3.58 along a and 3.06 along b, with a root mean square of 3.44. On their own k-mesh, these sums have 0.35 states per eV and atom at the Fermi level.", "The resistivity times λ is 15.7 × 10⁻¹⁶ Ω m² along c, 17.4 along a and 25.4 along b, with a harmonic mean of 18.7."]}, "run_times": {"this_property": ["r²SCAN single point with band energies, 13 runs (16 atoms, 210 k-points): from 15 s (bands at 75 k-points) to 53 s (bands at 723 k-points) on 16 vCPUs, summing to 6.5 min.", "BoltzTraP2, band interpolation and Boltzmann transport, 5 runs (16 atoms): from 3 s (10 bands, 75 irreducible k-points) to 45 s (12 bands, 2,891 irreducible k-points) on 4 vCPUs, summing to 68 s.", "Together these used 1.8 vCPU-hours."]}}